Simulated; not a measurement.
{"formula": "Ti4VS8", "space_group": "C2/m", "property": "Bader charges", "method": {"name": "r²SCAN, with Bader's analysis of the density", "program": "our DFT code", "known_error": "In our tests on over 100 crystals, our DFT code's and VASP's mean charges of an element differed by 0.01 e in the median, and by about 0.3 e at most, in perchlorates, where our DFT code's match a calculation with all the electrons."}, "notes": ["Sites are numbered by element in the order of the structure's list, and are given only where an element's atoms differ by 0.05 e or more.", "A Bader charge is not an oxidation state: in a salt it's usually smaller, and in an alloy it also counts how the atoms share the space.", "Our own script averages the atoms' charges, and gives any maximum of the density on a bond between two like atoms of a non-metal or metalloid to those atoms.", "Electrons between the atoms, as in an electride, count as an atom's unless the density has a maximum there.", "The remaining notes are on the crystal's structure and ground state.", "Without a U, r²SCAN can turn an insulating sulfide or selenide with moments into a metal, as r²SCAN did GaV₄S₈ in our tests, though most such metals had no gap in HSE06 either.", "r²SCAN can give a metal moments that are too large, or that the real one lacks, and can choose the wrong order."], "caution": "The crystal's structure or ground state is in some doubt; see the notes after the results.", "values": {"mean_charges_e": {"Ti": 1.77, "V": 1.41, "S": -1.06}, "charges_of_unlike_sites_e": {"S1": -1.09, "S2": -0.98, "S3": -1.09}, "mean_basin_volumes_Å3": {"Ti": 9.0, "V": 10.3, "S": 23.8}}, "structure": {"cell": {"a": 11.682, "b": 6.849, "c": 8.257, "beta": 134.31}, "sites": [["Ti", "4g", 0, 0.2616, 0], ["Ti", "4i", 0.2603, 0, 0.5078], ["V", "2c", 0, 0, 0.5], ["S", "4i", 0.0307, 0, 0.8267], ["S", "4i", 0.4578, 0, 0.1662], ["S", "8j", 0.2095, 0.2456, 0.6684]], "relaxed_in": "r²SCAN", "starting_structure": "a guess, made by putting other elements into another crystal's structure, and relaxing or resizing it with learned potentials"}, "ground_state": {"method": "r²SCAN", "program": "our DFT code", "energy_above_hull_meV_per_atom": 0, "magnetic_order": "antiferromagnetic"}, "notes_on_the_results": {"notes": ["The remaining notes are on the crystal's structure and ground state.", "Learned potentials relaxed some other structures of this formula and put them higher, and DFT didn't calculate them, so one may still be lower."]}, "run_times": {"this_property": ["Our DFT code, r²SCAN single point with Bader charges (26 atoms, 180 k-points, spin-polarised): 68 s on 16 vCPUs (AMD EPYC)."]}}